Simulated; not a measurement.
{"material": "R-3m NaInSe₂(10-14) on P2₁/c As₂Se₃(010)", "family": "junctions of semiconductors and insulators", "design": {"substrate": "As2Se3", "film": "NaInSe2", "fit": 1}, "method": "One abrupt interface between two stoichiometric slabs in vacuum, at 0 K, with the film strained to the substrate. Indices are on the axes of each space group's standard setting. Each crystal was relaxed beforehand in r²SCAN+rVV10 in VASP. The learned potential PET-MAD ranked its faces and endings, and with D3 chose the arrangement, and but for magnetic metals and some other magnets set the film's thinning and inner displacements and each slab's far face, which DFT holds as they are. r²SCAN+rVV10 in our DFT code (PAW, 480 eV, dipole correction) relaxed up to 6 Å on each side of the interface, and the same atoms of each slab alone, for up to three pairs of endings. The values are those of the pair with the highest work of separation less the cost of its two cuts, which is the potential's less what the bare slabs gain in DFT. Band edges are those of the unstrained bulk crystals in HSE06, plus any spin–orbit shift from r²SCAN in VASP, lined up by the atoms' potentials in each slab's middle, and followed to the interface along any field there.", "check_against_measurements": {"summary": "The valence offsets were compared with published measurements on 103 pairs, whatever face was measured, and the conduction offsets on 40, many of them derived from measured gaps. They were 0.91 and 0.93 eV off (root mean square). Half of the valence offsets were within 0.38 eV, but 19 missed by over 1 eV, and the worst by 3.9 eV. Sorted afterwards, those with a face that is said to be made neutral by a partly filled plane, or with a warning of a field, did no better than predicting no change, and those with a gap of over 6 eV were about 1.2 eV off. The work and the dipole are unchecked. About a fifth of the library was added after this comparison: most of its magnets, ordered alloys and semimetals, every crystal of over 24 atoms, and those with Pr, Nd or a noble gas.", "properties": {"valence offset": {"bar": "missed, with a mean error in a change of 0.92 eV, against a bar of 0.35 and 1.76 for predicting no change", "least_change_taken_as_resolved": "0.95 eV"}, "conduction offset": {"bar": "missed, with a mean error in a change of 0.70 eV, against a bar of 0.35 and 1.42 for predicting no change", "least_change_taken_as_resolved": "0.95 eV"}}}, "known_limit": "Our DFT code often warns that a k-mesh, which is shifted off Γ, lacks the crystal's symmetry. For 107 bulk crystals with that warning, the HSE06 gaps were within 0.1 eV of VASP's. Its effect on the slabs is untested.", "warnings": ["Nothing tests how far the two crystals would react in time, or whether this interface could be grown. Other faces, endings or oxygen contents can give very different values."], "substrate": {"formula": "As2Se3", "space_group": "P2_1/c", "lattice_lengths_A": [4.306, 9.982, 12.828], "face": "(010)", "cells_in_the_ending": 1, "outer_planes_before_relaxing": "Se₂, As₂Se at 1.0 Å, As₂Se at 2.2 Å, Se₂ at 3.0 Å", "on_the_relaxed_bare_face": "each element's outermost atom lies at a depth of 0.0 Å for Se and 0.8 Å for As", "hse06_gap_eV": 1.96, "r2scan_rvv10_gap_without_spin_orbit_coupling_eV": 1.47, "spin_orbit_coupling_included": true, "bare_ionisation_energy_eV": 5.66, "bare_electron_affinity_eV": 3.69}, "film": {"formula": "NaInSe2", "space_group": "R-3m", "lattice_lengths_A": [3.979, 3.979, 20.692], "face": "(10-14)", "cells_in_the_ending": 1, "outer_planes_before_relaxing": "NaInSe₂, NaInSe₂ at 3.0 Å", "on_the_relaxed_bare_face": "each element's outermost atom lies at a depth of 0.0 Å for Se, 0.2 Å for Na and 0.5 Å for In", "note": "The lattice lengths are the unstrained crystal's, and the bare levels the strained film's.", "hse06_gap_eV": 1.78, "r2scan_rvv10_gap_without_spin_orbit_coupling_eV": 1.46, "spin_orbit_coupling_included": true, "bare_ionisation_energy_eV": 5.54, "bare_electron_affinity_eV": 3.76}, "fit": "3 cells of NaInSe₂(10-14) on 2 of As₂Se₃(010), with [20-2-1] along [100], in 104.4 Å² and 196 atoms; the film is strained by +4.0% and +1.5% in the plane and −1.3% along its normal", "values": {"valence_offset_eV": -0.08, "conduction_offset_eV": -0.26, "work_of_separation_J_per_m2": 0.34, "shortest_distance_across_A": 2.98, "interface_dipole_eV": -0.2, "alignment": "between types I and II, as the two valence edges are nearly level"}, "standard_errors": {}, "definitions": {"valence_offset_eV": "The film's valence edge less the substrate's.", "conduction_offset_eV": "The film's conduction edge less the substrate's.", "work_of_separation_J_per_m2": "The energy to part the interface into two relaxed slabs, with the film still strained.", "shortest_distance_across_A": "The shortest distance between an atom of the substrate and one of the film.", "interface_dipole_eV": "How far joining raises the film's levels against the substrate's, from where a common vacuum level puts them."}, "search": ["the learned potential PET-MAD, with D3's dispersion, relaxed 32 placings, and has a work of separation of 0.34 J/m² for this one", "As₂Se₃ ends, before relaxing and in one cell of its face, in Se₂, As₂Se at 1.0 Å, As₂Se at 2.2 Å, Se₂ at 3.0 Å", "NaInSe₂ ends, before relaxing and in one cell of its face, in NaInSe₂, NaInSe₂ at 3.0 Å"], "other_endings": [], "bonding": "shortest distance across 2.98 Å (Na–Se, the film's atom first); contacts within 1.17 times their covalent radii and 0.7 Å of both atoms' shortest: Na–Se 1.9 per nm² at 2.98–3.04 Å", "structure": {"cell_A": [[8.613, 0.0, 0.0], [-0.109, 12.122, 0.0], [0.0, 0.0, 60.48]], "symbols": "Se Se As As Se Se As As Se Se Se Se As As Se Se As As Se Se Se Se As As Se Se As As Se Se Se Se As As Se Se As As Se Se Se Se As As Se Se As As Se Se Se Se As As Se Se As As Se Se Se Se As As Se Se As As Se Se Se Se As As Se Se As As Se Se Se Se As As Se Se As As Se Se Se Se As As Se Se As As Se Se Se Na In Se Se Na In Se Se Na In Se Se Na In Se Se Na In Se Se Na In Se Se Na In Se Se Na In Se Se Na In Se Se Na In Se Se Na In Se Se Na In Se Se Na In Se Se Na In Se Se Na In Se Se Na In Se Se Na In Se Se Na In Se Se Na In Se Se Na In Se Se Na In Se Se Na In Se Se Na In Se Se Na In Se", "substrate_atoms": 100, "positions_from_the_learned_potential_A": [[2.31, 10.37, 7.29], [2.38, 4.96, 7.45], [3.85, 12.05, 8.14], [3.94, 3.3, 8.28], [0.33, 7.64, 8.34], [2.53, 1.57, 9.28], [1.75, 9.35, 9.38], [1.75, 6.02, 9.49], [0.17, 11.0, 10.2], [0.22, 4.33, 10.38], [4.12, 7.92, 12.28], [4.18, 1.18, 12.56], [2.62, 6.2, 13.12], [2.61, 2.86, 13.34], [1.81, 10.65, 13.39], [4.01, 4.59, 14.35], [0.4, 8.92, 14.4], [0.52, 0.13, 14.61], [1.97, 7.25, 15.18], [2.02, 1.86, 15.46], [2.17, 10.26, 17.27], [2.23, 4.88, 17.55], [3.68, 11.99, 18.12], [3.8, 3.2, 18.33], [0.18, 7.53, 18.38], [2.39, 1.47, 19.34], [1.59, 9.26, 19.39], [1.58, 5.93, 19.61], [0.02, 10.94, 20.17], [0.07, 4.2, 20.45], [4.12, 7.92, 22.26], [4.18, 1.18, 22.54], [2.62, 6.2, 23.11], [2.61, 2.86, 23.32], [1.81, 10.65, 23.37], [4.01, 4.59, 24.33], [0.4, 8.92, 24.38], [0.52, 0.13, 24.6], [1.97, 7.25, 25.16], [2.02, 1.86, 25.44], [2.42, 10.24, 27.44], [2.47, 5.0, 27.58], [3.93, 12.01, 28.15], [4.03, 3.26, 28.22], [0.42, 7.59, 28.71], [2.64, 1.54, 29.3], [1.84, 9.37, 29.61], [1.86, 5.88, 29.72], [0.26, 11.13, 30.23], [0.32, 4.09, 30.33], [6.62, 10.37, 7.29], [6.69, 4.96, 7.45], [8.16, 12.05, 8.14], [8.25, 3.3, 8.28], [4.64, 7.64, 8.34], [6.84, 1.57, 9.28], [6.05, 9.35, 9.38], [6.05, 6.02, 9.49], [4.48, 11.0, 10.2], [4.52, 4.33, 10.38], [8.43, 7.92, 12.28], [8.48, 1.18, 12.56], [6.92, 6.2, 13.12], [6.91, 2.86, 13.34], [6.11, 10.65, 13.39], [8.32, 4.59, 14.35], [4.71, 8.92, 14.4], [4.82, 0.13, 14.61], [6.28, 7.25, 15.18], [6.33, 1.86, 15.46], [6.48, 10.26, 17.27], [6.53, 4.88, 17.55], [7.99, 11.99, 18.12], [8.1, 3.2, 18.33], [4.49, 7.53, 18.38], [6.7, 1.47, 19.34], [5.9, 9.26, 19.39], [5.89, 5.93, 19.61], [4.33, 10.94, 20.17], [4.38, 4.2, 20.45], [8.43, 7.92, 22.26], [8.48, 1.18, 22.54], [6.92, 6.2, 23.11], [6.91, 2.86, 23.32], [6.11, 10.65, 23.37], [8.32, 4.59, 24.33], [4.71, 8.92, 24.38], [4.82, 0.13, 24.6], [6.28, 7.25, 25.16], [6.33, 1.86, 25.44], [6.7, 10.25, 27.38], [6.75, 4.98, 27.52], [8.22, 12.02, 28.08], [8.31, 3.25, 28.16], [4.75, 7.6, 28.8], [6.92, 1.53, 29.2], [6.24, 9.36, 29.6], [6.27, 5.88, 29.71], [4.65, 11.09, 30.26], [4.7, 4.14, 30.35], [6.71, 3.61, 53.19], [0.53, 1.58, 53.0], [4.97, 1.58, 52.72], [2.9, 11.68, 52.91], [4.78, 1.58, 50.09], [7.12, 3.6, 50.21], [2.8, 3.6, 50.17], [0.89, 1.57, 50.08], [2.77, 3.6, 47.41], [5.15, 1.56, 47.32], [0.84, 1.56, 47.32], [7.42, 11.64, 47.23], [0.81, 1.58, 44.57], [3.15, 3.58, 44.49], [7.45, 3.58, 44.49], [5.52, 1.54, 44.4], [7.42, 3.6, 41.74], [1.18, 1.56, 41.66], [5.48, 1.56, 41.65], [3.45, 11.64, 41.57], [5.45, 1.58, 38.91], [7.79, 3.58, 38.83], [3.48, 3.58, 38.82], [1.55, 1.54, 38.74], [3.43, 3.57, 36.06], [5.82, 1.54, 35.93], [1.51, 1.54, 35.98], [8.08, 11.61, 36.02], [1.36, 1.54, 33.27], [3.69, 3.49, 33.09], [7.97, 3.55, 33.38], [6.24, 1.53, 32.99], [6.64, 11.69, 53.19], [0.45, 9.67, 53.0], [4.9, 9.66, 52.72], [2.94, 7.64, 52.91], [4.71, 9.67, 50.09], [7.05, 11.68, 50.21], [2.72, 11.68, 50.17], [0.81, 9.65, 50.08], [2.7, 11.69, 47.41], [5.08, 9.64, 47.32], [0.77, 9.64, 47.32], [7.45, 7.6, 47.23], [0.73, 9.67, 44.57], [3.07, 11.66, 44.49], [7.38, 11.66, 44.49], [5.45, 9.62, 44.4], [7.34, 11.69, 41.74], [1.11, 9.64, 41.66], [5.41, 9.64, 41.65], [3.48, 7.6, 41.57], [5.38, 9.67, 38.91], [7.72, 11.66, 38.83], [3.41, 11.66, 38.82], [1.48, 9.62, 38.74], [3.36, 11.65, 36.05], [5.72, 9.63, 35.94], [1.46, 9.62, 35.99], [8.13, 7.61, 36.06], [1.28, 9.6, 33.21], [3.62, 11.72, 33.05], [7.9, 11.65, 33.37], [6.15, 9.58, 32.98], [6.67, 7.65, 53.19], [0.49, 5.63, 53.0], [4.94, 5.62, 52.72], [2.97, 3.59, 52.91], [4.74, 5.63, 50.09], [7.08, 7.64, 50.21], [2.76, 7.64, 50.17], [0.85, 5.61, 50.08], [2.74, 7.64, 47.41], [5.11, 5.6, 47.32], [0.81, 5.6, 47.32], [7.49, 3.56, 47.23], [0.77, 5.62, 44.57], [3.11, 7.62, 44.49], [7.42, 7.62, 44.49], [5.49, 5.58, 44.4], [7.38, 7.64, 41.74], [1.14, 5.6, 41.66], [5.45, 5.6, 41.65], [3.52, 3.56, 41.57], [5.41, 5.62, 38.91], [7.75, 7.62, 38.83], [3.44, 7.62, 38.82], [1.52, 5.58, 38.74], [3.4, 7.61, 36.05], [5.76, 5.58, 35.97], [1.49, 5.58, 36.0], [8.15, 3.57, 36.03], [1.32, 5.61, 33.25], [3.74, 7.59, 33.07], [7.95, 7.61, 33.44], [6.18, 5.62, 33.05]], "relaxed_positions_A": [[2.31, 10.37, 7.29], [2.38, 4.96, 7.45], [3.85, 12.05, 8.14], [3.94, 3.3, 8.28], [0.33, 7.64, 8.34], [2.53, 1.57, 9.28], [1.75, 9.35, 9.38], [1.75, 6.02, 9.49], [0.17, 11.0, 10.2], [0.22, 4.33, 10.38], [4.12, 7.92, 12.28], [4.18, 1.18, 12.56], [2.62, 6.2, 13.12], [2.61, 2.86, 13.34], [1.81, 10.65, 13.39], [4.01, 4.59, 14.35], [0.4, 8.92, 14.4], [0.52, 0.13, 14.61], [1.97, 7.25, 15.18], [2.02, 1.86, 15.46], [2.17, 10.26, 17.27], [2.23, 4.88, 17.55], [3.68, 11.99, 18.12], [3.8, 3.2, 18.33], [0.18, 7.53, 18.38], [2.39, 1.47, 19.34], [1.59, 9.26, 19.39], [1.58, 5.93, 19.61], [0.02, 10.94, 20.17], [0.07, 4.2, 20.45], [4.12, 7.92, 22.26], [4.18, 1.18, 22.54], [2.62, 6.2, 23.11], [2.61, 2.86, 23.32], [1.81, 10.65, 23.37], [4.01, 4.59, 24.33], [0.4, 8.92, 24.38], [0.52, 0.13, 24.6], [1.97, 7.25, 25.16], [2.02, 1.86, 25.44], [2.42, 10.21, 27.44], [2.47, 4.98, 27.58], [3.92, 12.0, 28.14], [4.03, 3.24, 28.22], [0.43, 7.58, 28.65], [2.65, 1.52, 29.3], [1.82, 9.34, 29.61], [1.85, 5.87, 29.72], [0.27, 11.12, 30.22], [0.32, 4.07, 30.34], [6.62, 10.37, 7.29], [6.69, 4.96, 7.45], [8.16, 12.05, 8.14], [8.25, 3.3, 8.28], [4.64, 7.64, 8.34], [6.84, 1.57, 9.28], [6.05, 9.35, 9.38], [6.05, 6.02, 9.49], [4.48, 11.0, 10.2], [4.52, 4.33, 10.38], [8.43, 7.92, 12.28], [8.48, 1.18, 12.56], [6.92, 6.2, 13.12], [6.91, 2.86, 13.34], [6.11, 10.65, 13.39], [8.32, 4.59, 14.35], [4.71, 8.92, 14.4], [4.82, 0.13, 14.61], [6.28, 7.25, 15.18], [6.33, 1.86, 15.46], [6.48, 10.26, 17.27], [6.53, 4.88, 17.55], [7.99, 11.99, 18.12], [8.1, 3.2, 18.33], [4.49, 7.53, 18.38], [6.7, 1.47, 19.34], [5.9, 9.26, 19.39], [5.89, 5.93, 19.61], [4.33, 10.94, 20.17], [4.38, 4.2, 20.45], [8.43, 7.92, 22.26], [8.48, 1.18, 22.54], [6.92, 6.2, 23.11], [6.91, 2.86, 23.32], [6.11, 10.65, 23.37], [8.32, 4.59, 24.33], [4.71, 8.92, 24.38], [4.82, 0.13, 24.6], [6.28, 7.25, 25.16], [6.33, 1.86, 25.44], [6.71, 10.23, 27.37], [6.76, 4.97, 27.53], [8.21, 12.0, 28.07], [8.32, 3.23, 28.15], [4.76, 7.58, 28.73], [6.93, 1.52, 29.22], [6.22, 9.35, 29.59], [6.25, 5.87, 29.71], [4.65, 11.09, 30.25], [4.7, 4.11, 30.37], [6.68, 3.61, 53.2], [0.49, 1.59, 53.02], [4.94, 1.58, 52.74], [2.87, 11.68, 52.92], [4.74, 1.59, 50.11], [7.09, 3.6, 50.23], [2.76, 3.6, 50.18], [0.85, 1.57, 50.09], [2.74, 3.6, 47.42], [5.12, 1.56, 47.33], [0.81, 1.56, 47.33], [7.38, 11.64, 47.24], [0.77, 1.58, 44.59], [3.11, 3.58, 44.5], [7.42, 3.58, 44.5], [5.49, 1.54, 44.41], [7.38, 3.6, 41.76], [1.15, 1.56, 41.67], [5.45, 1.56, 41.67], [3.41, 11.64, 41.58], [5.41, 1.58, 38.93], [7.75, 3.58, 38.84], [3.45, 3.58, 38.84], [1.52, 1.54, 38.75], [3.42, 3.58, 36.06], [5.81, 1.54, 35.94], [1.5, 1.54, 35.99], [8.06, 11.6, 36.03], [1.35, 1.54, 33.26], [3.69, 3.5, 33.1], [7.96, 3.55, 33.38], [6.23, 1.53, 33.01], [6.6, 11.69, 53.2], [0.42, 9.67, 53.02], [4.87, 9.66, 52.74], [2.9, 7.64, 52.92], [4.67, 9.67, 50.11], [7.01, 11.68, 50.23], [2.69, 11.68, 50.18], [0.78, 9.65, 50.09], [2.67, 11.69, 47.42], [5.04, 9.64, 47.33], [0.74, 9.64, 47.33], [7.42, 7.6, 47.24], [0.7, 9.67, 44.59], [3.04, 11.66, 44.5], [7.34, 11.66, 44.5], [5.42, 9.62, 44.41], [7.31, 11.69, 41.76], [1.07, 9.64, 41.67], [5.38, 9.64, 41.67], [3.45, 7.6, 41.58], [5.34, 9.67, 38.93], [7.68, 11.66, 38.84], [3.37, 11.66, 38.84], [1.44, 9.62, 38.75], [3.35, 11.65, 36.05], [5.71, 9.63, 35.94], [1.45, 9.63, 35.99], [8.11, 7.61, 36.05], [1.28, 9.61, 33.21], [3.62, 11.72, 33.05], [7.89, 11.65, 33.38], [6.15, 9.58, 32.97], [6.64, 7.65, 53.2], [0.46, 5.63, 53.02], [4.9, 5.62, 52.74], [2.94, 3.6, 52.92], [4.71, 5.63, 50.11], [7.05, 7.64, 50.23], [2.73, 7.64, 50.18], [0.82, 5.61, 50.09], [2.7, 7.65, 47.42], [5.08, 5.6, 47.33], [0.77, 5.6, 47.33], [7.46, 3.56, 47.24], [0.74, 5.63, 44.59], [3.08, 7.62, 44.5], [7.38, 7.62, 44.5], [5.45, 5.58, 44.41], [7.35, 7.65, 41.76], [1.11, 5.6, 41.67], [5.41, 5.6, 41.67], [3.48, 3.56, 41.58], [5.38, 5.63, 38.93], [7.72, 7.62, 38.84], [3.41, 7.62, 38.84], [1.48, 5.58, 38.75], [3.38, 7.62, 36.05], [5.75, 5.58, 35.98], [1.48, 5.58, 36.0], [8.14, 3.57, 36.04], [1.31, 5.61, 33.25], [3.73, 7.6, 33.04], [7.96, 7.61, 33.43], [6.18, 5.61, 33.05]], "largest_force_eV_per_A": 0.018}, "run_times": ["structure search with the learned potential PET-MAD and D3 (196 atoms): 350 s on 16 vCPUs (AMD EPYC).", "r²SCAN+rVV10 potentials and edges of a bulk crystal in our DFT code, 2 runs (4 to 20 atoms): 7 to 10 s each on 16 vCPUs (AMD EPYC).", "HSE06 band edges of a bulk crystal in our DFT code, 2 runs (4 to 20 atoms): 7 to 35 s each on 16 vCPUs (AMD EPYC).", "r²SCAN+rVV10 relaxation of a slab in our DFT code, 3 runs (96 to 196 atoms): 96 to 500 s each on 16 vCPUs (AMD EPYC, Intel Xeon).", "r²SCAN+rVV10 single point of a slab in our DFT code, 3 runs (96 to 196 atoms): 71 to 519 s each on 16 vCPUs (AMD EPYC, Intel Xeon)."]}